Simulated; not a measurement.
{"film": "amorphous InGaZnO₄ (cooled at 270 K/ps)", "defect": "one added Cl", "series": "Added Cl atoms in amorphous InGaZnO₄ (cooled at 270 K/ps), from site to site", "method": "Plane-wave PAW DFT in our DFT code, at the one k-point (¼, ¼, ¼) and at the film's own fixed lattice. r²SCAN found the structures, with the middle of a smooth cutoff at 330 eV in the searches and then at 540 eV. HSE06, DD-PBE0 and HISS are single points at those structures, at 510 eV. DD-PBE0 has 1/ε∞ = 0.279 of exact exchange, by the film's calculated ε∞, and HISS is a double range-separated hybrid. An even number of electrons was relaxed without spin, and then tested for a lower magnetic state in r²SCAN, but not in the hybrids. \"HSE06, relaxed\" is no single point, but has each structure converged again in HSE06. At each charge DFT relaxed starting structures about the site. Where a first round of those gave a form of the wanted sort, with an even number of electrons, a learned potential proposed more. The lowest form of that sort was taken, which needn't be the lowest in the cell. Where hops were searched, it then settled, step by step, into any lower minimum that it reaches with its charge kept, either over less than 0.2 eV or, if that minimum is no hop away, by a way no higher than its lowest hop. The film wasn't annealed about it. Only the ion Cl⁻ was searched, between the film's atoms or in the place of an O that it pushes out. The first starts lay within about 3.5 Å of the chosen O, and were followed wherever they relaxed to. A hop moves the defect by over 1.5 Å, or changes which anions are bonded to each other. It keeps its charge all the way, and in r²SCAN has a barrier back of at least 0.15 eV. Ways on which the charge leaves for a band weren't aimed at, and don't count. A move of under 2.5 Å counts only if the ion both loses a metal and gains one. Changing places with an O was hardly searched. A hop may only cross the void that it's in, and leaving that can take several times as much, so the lowest doesn't show how mobile it is. A hop's barrier is r²SCAN's highest saddle over the start, with no zero-point energy or correction for images. Where it has several, those within 0.1 eV of that one were tested too, and some lower ones, as where its prefactor is large. Its rate adds the waiting time over any of them that lengthens the wait by a quarter or more in some method. An untested one may still be the slowest. A rate is along that one way, and counts no time in any minimum but the start. A hop's end may fall further. A single hop may be undone, so these aren't the activation energies of diffusion. Climbing-image nudged elastic bands (NEBs) ran towards the likeliest neighbouring minima. A saddle was sought at each hump, and any that converged was relaxed down both sides, until saddles, or NEBs with no hump, joined the two ends, or a few rounds had run. The lowest hops found are given, with each sort of end in turn. Rates are from harmonic transition-state theory with quantum modes and no thermal expansion, times Skodje and Truhlar's tunnelling factor for a parabolic barrier. A prefactor is one saddle's rate divided by exp(−barrier/kT), so it includes the zero-point energy, which the barrier leaves out. Every method's rate has r²SCAN's prefactor, in which any other mode within 15 cm⁻¹ of zero counts as 15. The modes are the whole cell's, at the lower cutoff. Structures and charges are r²SCAN's. A way that was still unjoined after a few rounds of NEBs was dropped, unless those put it under every joined hop, in which case more were run. In, Ga and Zn count as bonded to O, F or N within 2.65, 2.35 and 2.5 Å, and to Cl within 0.35 more. Two anions are bonded within 2.1 Å, or 2.3 with Cl. A metal's count of O leaves out an added O₂. Its bond to O is broken or made if it passes that length by 0.15 Å on both sides.", "film's_making": "The film is modelled by 8 cubic, periodic and stoichiometric cells of 168 atoms, with no surface and no hydrogen of their own. A learned potential cooled each from a melt, at 270 K/ps from 1,900 to 700 K, at no pressure. r²SCAN relaxed the cells to zero pressure, though a cube keeps a shear stress of about 1 GPa, and aged them: it put a vacancy (neutral, and +2) or a proton at each O, or a hydride beside each metal atom, relaxed, undid that and relaxed again, and kept any form that was over 0.04 eV lower with no O–O or metal–metal bond. A wider search can still find lower ones. A sputtered or ALD film isn't made so, and its structure may differ.", "known_errors": "At 14 sites of seven such defects in two compositions, r²SCAN's search was repeated with about twice the starts and paths. Two, of F and Cl in an O's place, found lower starts and hadn't ended. Of the others' 14 lowest barriers, eight stayed within 0.05 eV, and six fell, by 3 to 23%, so a lower hop is often missed. Converged again in cells four times as large, in r²SCAN at the lower cutoff, 13 barriers moved by 0.06 eV (root mean square; 4% of their mean), and one of them by about 20%. Another, which moves 26 atoms, didn't converge there. At the same structures, 94 r²SCAN barriers, none of them O₂'s, differed in VASP by 0.05 eV (root mean square; 4% of their mean), and the oxide ion's by 9%. Against the RPA at the same structures, 131 barriers of F, Cl, N₂ and the oxide ion differed by 8% in r²SCAN, 4% in HSE06, 5% in DD-PBE0 and 14% in HISS (root mean squares, over their mean of 1.3 eV). These defects' prefactors weren't tested, and nor was the harmonic approximation.", "lab_check": "We know of no measured barrier or rate that is surely this defect's, so these values are unchecked.", "cell": {"atoms": "In24 Ga24 Zn24 O96", "side_Å": 12.91, "film's_density_g/cm³": 5.75}, "site": "cell 6, site 118, an O that was chosen at random, apart from its cell's others", "charges": [{"charge": "−1", "start": {"it_is": "a chloride ion", "its_anions": [{"atom": "Cl", "its_metals_(and_how_many_O_each_has)": "Zn at 2.27 Å (3 O), Zn at 2.31 Å (4 O), Zn at 2.80 Å (4 O)", "Bader_charge_e": -0.66}]}, "search": "21 relaxations at neighbouring places, 24 NEBs and 15 saddles, some of which may be the same", "hops": [{"hop": "Cl moves to another place", "its_move_Å": 1.91, "its_metals": {"kept": "Zn2", "lost": "Zn", "gained": "InZn"}, "saddles_on_the_way": 3, "film's_change": {"furthest_move": "Cl by 1.91 Å", "move_over_0.5_Å": "1 Cl, 13 O, 4 Zn, 3 In and 1 Ga", "bonds_broken": "5 In–O, 1 Ga–O and 6 Zn–O", "bonds_made": "2 In–O, 1 Ga–O and 4 Zn–O"}, "saddle": {"its_unstable_mode_moves_most": "O", "its_anions": [{"atom": "Cl", "its_metals_(and_how_many_O_each_has)": "Zn at 2.22 Å (3 O), Zn at 2.25 Å (3 O), Zn at 2.61 Å (4 O)", "Bader_charge_e": -0.63}], "moving_O's_metals": "Ga at 1.85 Å (5 O), Zn at 1.97 Å (3 O), In at 2.52 Å (6 O), In at 2.53 Å (7 O)", "atoms_within_3.5_Å_of_the_moving_O_xyz": "O 0.00 0.00 0.00; Ga -1.65 -0.81 -0.22; Zn 1.04 1.03 -1.32; In 0.00 -1.30 2.16; In 1.98 -1.53 -0.38; O -0.28 -2.49 0.47; O 2.52 0.63 -0.13; O -1.49 -1.52 -1.97; Zn 2.10 0.79 1.84; O 0.29 0.61 2.92; O -2.25 -1.09 1.70; Cl -0.49 2.63 -1.45; O 2.15 -1.36 1.70; O -3.12 0.33 -0.63; In -0.17 2.52 2.12", "imaginary_wavenumber_cm⁻¹": 96}, "end": {"it_is": "a chloride ion", "its_anions": [{"atom": "Cl", "its_metals_(and_how_many_O_each_has)": "Zn at 2.32 Å (4 O), Zn at 2.38 Å (4 O), Zn at 2.53 Å (4 O), In at 2.65 Å (5 O)", "Bader_charge_e": -0.66}]}, "end_over_the_start_eV": {"r²SCAN": 0.61, "HSE06": 0.57, "DD-PBE0": 0.56, "HISS": 0.49, "HSE06, relaxed": 0.58}, "barrier_eV": {"r²SCAN": 1.05, "HSE06": 1.07, "DD-PBE0": 1.1, "HISS": 1.16, "HSE06, relaxed": 1.11}, "barrier's_range_across_methods": {"eV": 0.11, "percent_of_their_mean": 10}, "zero-point_change_eV": -0.02, "rates": {"100 °C": {"prefactor_THz": 3.1, "log10_of_the_rate_per_second": {"r²SCAN": -1.6, "HSE06": -2.0, "DD-PBE0": -2.3, "HISS": -3.2, "HSE06, relaxed": -2.5}, "range_in_decades": 1.5}, "250 °C": {"prefactor_THz": 2.9, "log10_of_the_rate_per_second": {"r²SCAN": 2.4, "HSE06": 2.1, "DD-PBE0": 1.9, "HISS": 1.3, "HSE06, relaxed": 1.7}, "range_in_decades": 1.1}, "400 °C": {"prefactor_THz": 2.8, "log10_of_the_rate_per_second": {"r²SCAN": 4.6, "HSE06": 4.4, "DD-PBE0": 4.2, "HISS": 3.8, "HSE06, relaxed": 4.1}, "range_in_decades": 0.9}}, "notes": ["Much of the cell rearranges on the way, so its barrier and prefactor may depend strongly on the cell's size."]}, {"hop": "Cl moves to another place", "its_move_Å": 2.48, "its_metals": {"kept": "Zn", "lost": "Zn2", "gained": "In2Ga"}, "saddles_on_the_way": 2, "film's_change": {"furthest_move": "Cl by 2.48 Å", "move_over_0.5_Å": "1 Cl, 10 O, 6 Zn, 2 In and 1 Ga", "bonds_broken": "4 In–O, 1 Ga–O and 7 Zn–O", "bonds_made": "3 In–O and 6 Zn–O"}, "saddle": {"its_unstable_mode_moves_most": "O", "its_anions": [{"atom": "Cl", "its_metals_(and_how_many_O_each_has)": "Zn at 2.34 Å (3 O), Zn at 2.47 Å (4 O), In at 2.66 Å (5 O)", "Bader_charge_e": -0.68}], "moving_O's_metals": "Zn at 1.91 Å (3 O), Zn at 2.04 Å (4 O), In at 2.17 Å (6 O)", "atoms_within_3.5_Å_of_the_moving_O_xyz": "O 0.00 0.00 0.00; Zn 1.81 -0.01 -0.59; Zn -1.31 -0.29 -1.53; In 0.55 0.56 2.03; Zn -0.73 2.35 -0.47; O 0.39 2.40 1.06; Cl 0.85 -1.06 -2.45; O -2.31 -1.66 -0.56; Ga -0.95 -2.80 -0.16; O -1.43 0.21 2.62; O -1.81 1.62 -2.04; O 2.73 0.79 1.73; O 1.17 -1.33 2.86; O 3.25 -1.28 -0.10; O 0.78 -3.40 0.22; O 2.99 1.49 -1.03", "imaginary_wavenumber_cm⁻¹": 90}, "end": {"it_is": "a chloride ion", "its_anions": [{"atom": "Cl", "its_metals_(and_how_many_O_each_has)": "Zn at 2.37 Å (4 O), In at 2.53 Å (5 O), Ga at 2.69 Å (4 O), In at 2.97 Å (5 O)", "Bader_charge_e": -0.65}]}, "end_over_the_start_eV": {"r²SCAN": 1.11, "HSE06": 0.97, "DD-PBE0": 0.97, "HISS": 0.89}, "barrier_eV": {"r²SCAN": 1.35, "HSE06": 1.33, "DD-PBE0": 1.36, "HISS": 1.43, "HSE06, relaxed": 1.37}, "barrier's_range_across_methods": {"eV": 0.1, "percent_of_their_mean": 7}, "zero-point_change_eV": -0.01, "rates": {"100 °C": {"prefactor_THz": 2.1, "log10_of_the_rate_per_second": {"r²SCAN": -6.0, "HSE06": -5.6, "DD-PBE0": -6.0, "HISS": -6.9, "HSE06, relaxed": -6.1}, "range_in_decades": 1.3}, "250 °C": {"prefactor_THz": 2.1, "log10_of_the_rate_per_second": {"r²SCAN": -0.7, "HSE06": -0.5, "DD-PBE0": -0.7, "HISS": -1.4, "HSE06, relaxed": -0.8}, "range_in_decades": 0.9}, "400 °C": {"prefactor_THz": 2.1, "log10_of_the_rate_per_second": {"r²SCAN": 2.2, "HSE06": 2.4, "DD-PBE0": 2.2, "HISS": 1.6, "HSE06, relaxed": 2.1}, "range_in_decades": 0.7}}, "notes": ["At the end, relaxing in HSE06 led to another structure, with a move of 0.8 Å, so that has no value.", "Much of the cell rearranges on the way, so its barrier and prefactor may depend strongly on the cell's size."]}], "barriers_of_the_other_hops_that_were_found,_in_r²SCAN_at_the_lower_cutoff_eV": [1.67, 2.5]}], "note_on_the_runs": "A run of rough relaxations has up to four, with the time of all and the steps of the longest.", "run_times": ["rough r²SCAN relaxations of a search, in our DFT code, 6 runs (169 atoms): 126 to 634 s each on 4 vCPUs (AMD EPYC).", "rough r²SCAN bands, with their saddles and descents, in our DFT code, 24 runs (169 atoms): 344 to 7,432 s each on 4 vCPUs (AMD EPYC, Intel Xeon).", "r²SCAN saddle search and single point, in our DFT code, 2 runs (169 atoms): 282 to 975 s each on 8 vCPUs (AMD EPYC, Intel Xeon).", "single points in HSE06, DD-PBE0, HISS, with the search for lower states, in our DFT code, 4 runs (169 atoms): 41 to 59 s each on one H100.", "HSE06 saddle search and single point, in our DFT code, 2 runs (169 atoms): 30 to 32 s each on one H100.", "r²SCAN relaxation and single point, in our DFT code, 2 runs (169 atoms): 581 to 584 s each on 8 vCPUs (Intel Xeon).", "HSE06 relaxation and single point, in our DFT code, 2 runs (169 atoms): 22 to 24 s each on one H100.", "the whole cell's rough r²SCAN force constants, by finite differences, in our DFT code, 3 runs (169 atoms): 196 to 210 s each on one H100."]}